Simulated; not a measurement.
{"formula": "Bi10O12(SeO4)3", "space_group": "C2", "property": "band gap", "method": {"name": "HSE06, without phonons or spin–orbit coupling, but for the values that name the coupling", "program": "dft", "known_error": "In our tests on 56 compounds of Tl, Pb or Bi, HSE06 without spin–orbit coupling missed the measured gap by 0.5 eV on average, and was usually too wide."}, "notes": ["HSE06's band edges were sought on its k-mesh, at points where the ground state's bands lie at or near their edges, and where its own levels pointed to a narrower gap. So a place that symmetry doesn't fix is usually taken from those bands, and is only rough.", "The change that spin–orbit coupling makes to the gap is from HSE06 made self-consistent with it.", "HSE06's band edges weren't searched for again with the coupling, so its gap with that may really be narrower.", "In our tests on 16 gaps under 4 eV, HSE06 with the coupling was 0.2 eV narrower than measured on average, and it can be 1 eV narrower in an ionic crystal.", "Coordinates of k are in the reciprocal axes of the conventional cell."], "caution": "The crystal's structure or ground state is in some doubt; see the notes after the results.", "values": {"band_gap_eV": 3.91, "gap_type": "indirect", "valence_top_at": "near k = (0.31, 0.3, −0.41)", "conduction_bottom_at": "zone-boundary point k = (1, 0, −0.5)", "least_direct_gap_eV": 3.98, "least_direct_gap_at": "near k = (0.67, 0, −0.4)", "band_gap_with_spin_orbit_eV": 3.6, "least_direct_gap_with_spin_orbit_eV": 3.66}, "structure": {"cell": {"a": 23.791, "b": 5.706, "c": 8.502, "beta": 97}, "sites": [["Bi", "4c", 0.0347, 0, 0.3156], ["Bi", "4c", 0.077, 0.4985, 0.5877], ["Bi", "4c", 0.1463, 0.4959, 0.2398], ["Bi", "4c", 0.1933, 0.9236, 0.5443], ["Bi", "4c", 0.2412, 0.4961, 0.8152], ["Se", "2a", 0, 0.4875, 0], ["Se", "4c", 0.1304, 0.9728, 0.9177], ["O", "2b", 0, 0.2064, 0.5], ["O", "2b", 0, 0.7231, 0.5], ["O", "4c", 0.0201, 0.3278, 0.8553], ["O", "4c", 0.0526, 0.6543, 0.079], ["O", "4c", 0.0798, 0.9031, 0.7759], ["O", "4c", 0.1007, 0.274, 0.3942], ["O", "4c", 0.1077, 0.7578, 0.4154], ["O", "4c", 0.1127, 0.0972, 0.0794], ["O", "4c", 0.1686, 0.7366, 0.9735], ["O", "4c", 0.1739, 0.1518, 0.8371], ["O", "4c", 0.1771, 0.5726, 0.6336], ["O", "4c", 0.2207, 0.7593, 0.3395], ["O", "4c", 0.2235, 0.2758, 0.3129]], "relaxed_in": "r²SCAN", "starting_structure": "a guess, made by putting other elements into another crystal's structure, and relaxing or resizing it with learned potentials"}, "ground_state": {"method": "r²SCAN", "program": "dft", "energy_above_hull_meV_per_atom": 0, "band_gap_eV": 3.14, "band_gap_with_spin_orbit_eV": 2.86, "magnetic_order": "none"}, "notes_on_the_results": {"notes": ["The remaining notes are on the crystal's structure and ground state.", "The ground state's band edges weren't searched for again with spin–orbit coupling, so its gap with that may be too wide."]}, "run_times": {"this_property": ["HSE06 single point with band energies, 2 runs (37 atoms): 60 s (6 k-points, bands at 2 k-points) and 2.7 min (15 k-points, bands at 9 k-points) on 16 vCPUs (AMD EPYC).", "HSE06+SOC single point with band energies (37 atoms, 6 k-points, bands at 2 k-points): 4.7 min on 32 vCPUs (AMD EPYC).", "Together these used 3.5 vCPU-hours."]}}